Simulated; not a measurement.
{"series": "Core-level shifts of the host's atoms around a guest on a site of Zr next to Nb on a site of Zr in monoclinic ZrO₂", "what_changes": "the guest and the charge, and with them at times the shape or the kind of site", "about": "These values are gathered from the members' own records, and the series may have further members that aren't given here. A pair of members is compared in the methods that have both. The methods disagree on it if two put it in opposite orders, each by more than any stated margin, and it's otherwise too close to tell if one is within that margin. Signs are counted likewise. A percentage is null where the mean size is within the margin. Agreement between methods doesn't show that they're right.", "quantities": [{"quantity": "the O 1s shift of any O that is bonded to H, or else of the defect's own O, or else of the one whose bonds it changes most, or if our count of bonds finds none, of the one within 5.5 Å that has the largest initial-state shift, against its own site in the perfect crystal (or, if it's on none, the mean of the sites), in eV", "methods_and_checks": ["Each is a ΔSCF shift in VASP, with a whole core hole, on r²SCAN's structure in a cell of 144 sites, and is positive for a higher binding energy. A small v is a vacancy. This method missed its lab check: r²SCAN's shifts of hosts' atoms were a mean 56% off those measured for the same bonds at surfaces, at interfaces and in films, mostly too large at charged defects and too small at neutral ones, and its shifts of guests were 89% off. That of Si–H in silicon had the wrong sign, and no metal's line was checked."], "members": [{"member": "Ca_Zr–Nb_Zr(-1)", "note": "The O is on or near a site of its own, 1.9 Å from the nearest part of the defect, and has 1 Nb at 1.85 Å, 1 Zr at 2.19 Å and 1 Ca at 2.28 Å.", "r²SCAN": -0.07, "HSE06": -0.06, "PBEsol": -0.08}, {"member": "Ga_Zr–Nb_Zr(0)", "note": "The O is on or near a site of its own, 2.0 Å from the nearest part of the defect, and has 1 Ga at 2.02 Å, 1 Nb at 2.05 Å and 1 Zr at 2.13 Å. Another O's initial-state shift in r²SCAN is the other way, -0.20 eV against this one's +0.25.", "r²SCAN": 0.06, "HSE06": 0.07, "PBEsol": 0.05}, {"member": "Ge_Zr–Nb_Zr(+1)", "note": "The O is on or near a site of its own, 1.9 Å from the nearest part of the defect, and has 1 Ge at 1.93 Å, 1 Nb at 2.13 Å and 1 Zr at 2.20 Å.", "r²SCAN": 0.48, "HSE06": 0.51, "PBEsol": 0.45}, {"member": "Ge_Zr–Nb_Zr(-1)", "note": "The O is on or near a site of its own, 1.9 Å from the nearest part of the defect, and has 1 Nb at 1.95 Å and 2 Zr at 2.16 to 2.25 Å.", "r²SCAN": -0.21, "HSE06": -0.23, "PBEsol": -0.19}, {"member": "Hf_Zr–Nb_Zr(+1)", "note": "The O is on or near a site of its own, 2.2 Å from the nearest part of the defect, and has 1 Hf at 2.15 Å, 2 Zr at 2.18 to 2.27 Å and 1 Nb at 2.28 Å.", "r²SCAN": 0.13, "HSE06": 0.15, "PBEsol": 0.13}, {"member": "La_Zr–Nb_Zr(0)", "note": "The O is on or near a site of its own, 1.9 Å from the nearest part of the defect, and has 1 Nb at 1.88 Å, 1 Zr at 2.20 Å and 1 La at 2.32 Å. Another O's initial-state shift in r²SCAN is the other way, -0.28 eV against this one's +0.32.", "r²SCAN": 0.16, "HSE06": 0.18, "PBEsol": 0.15}, {"member": "Mg_Zr–Nb_Zr(-1)", "note": "The O is on or near a site of its own, 1.9 Å from the nearest part of the defect, and has 1 Nb at 1.85 Å, 1 Mg at 2.11 Å and 1 Zr at 2.22 Å. Another O's initial-state shift in r²SCAN is the other way, -0.69 eV against this one's +0.36.", "r²SCAN": 0.18, "HSE06": 0.19, "PBEsol": 0.15}], "agreement": {"margin": 0.1, "all methods": {"on_each_member's_sign": {"agree": 5, "disagree": 0, "too_close_to_tell": 2}, "on_each_pair's_order": {"agree": 15, "disagree": 0, "too_close_to_tell": 6}}, "HSE06 against r²SCAN": {"on_each_member's_sign": {"agree": 5, "disagree": 0, "too_close_to_tell": 2}, "on_each_pair's_order": {"agree": 16, "disagree": 0, "too_close_to_tell": 5}, "mean_difference": 0.0114, "mean_absolute_difference_as_percent_of_the_mean_size": 9.3, "mean_absolute_difference_in_changes_between_members_as_percent_of_their_mean_size": 6.7}, "PBEsol against r²SCAN": {"on_each_member's_sign": {"agree": 5, "disagree": 0, "too_close_to_tell": 2}, "on_each_pair's_order": {"agree": 15, "disagree": 0, "too_close_to_tell": 6}, "mean_difference": -0.01, "mean_absolute_difference_as_percent_of_the_mean_size": 8.5, "mean_absolute_difference_in_changes_between_members_as_percent_of_their_mean_size": 7.9}}}]}